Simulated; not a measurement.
{"series": "Paramagnetic pairs with Sc on a site of Hf in Hf₀.₅Zr₀.₅O₂ in hafnia's polar orthorhombic form, with Hf and Zr in alternate (001) planes, at the charge -1", "what_changes": "its partner (a small v is a vacancy)", "about": "These values are gathered from the members' own records, and the series may have further members that aren't given here. A pair of members is compared in the methods that have both. The methods disagree on it if two put it in opposite orders, each by more than any stated margin, and it's otherwise too close to tell if one is within that margin. Signs are counted likewise. A percentage is null where the mean size is within the margin. Agreement between methods doesn't show that they're right.", "quantities": [{"quantity": "the principal hyperfine coupling of ¹⁷⁷Hf, for the shell and along the axis where it's largest in HSE06, in MHz", "methods_and_checks": ["These are calculated by DFT in VASP, in HSE06, a dielectric-dependent PBE0, r²SCAN and PBEsol, all at HSE06's static structure, with no spin–orbit coupling. Even in the hybrids, a small isotropic part can be off by tens of per cent or more for that reason, as each record's tests on radicals show. Each cell has one k-point. For the same spin density a coupling goes as 1/S. Against measured couplings, HSE06's median error in size was 7% for nuclei other than transition-metal guests' own, which passed our check, and 39% for those, which missed it: d³ and d⁵ ions were too small, and the d⁷ and d⁸ ions of Co, Ni and Cu too large."], "members": [{"member": "Al_Hf, S = 1/2", "note": "a small coupling of Zr is rough; never the lowest charge", "HSE06": -6.59, "DD-PBE0": -6.82, "r²SCAN": -8.33, "PBEsol": -8.61}, {"member": "Al_Zr, S = 1/2", "note": "a small coupling of Zr is rough; never the lowest charge", "HSE06": -2.43, "DD-PBE0": -2.32, "r²SCAN": -2.47, "PBEsol": -2.49}, {"member": "F_O, S = 1/2", "note": "on site 2 of O's 4 kinds (2 Hf and 1 Zr at a mean 2.11 Å in the crystal); a small coupling of Zr is rough; the PAW file's error in its metal's a is large", "HSE06": -15.1, "DD-PBE0": -14.3, "r²SCAN": -18.6, "PBEsol": -8.15}, {"member": "Ga_Hf, S = 1/2", "note": "a small coupling of Zr is rough; never the lowest charge", "HSE06": 5.41, "DD-PBE0": 5.8, "r²SCAN": 6.29, "PBEsol": 6.28}, {"member": "H_i, S = 1/2", "note": "a small coupling of Zr is rough; the PAW file's error in its metal's a is large; never the lowest charge", "HSE06": -12.4, "DD-PBE0": -11.9, "r²SCAN": -15.7, "PBEsol": -8.53}, {"member": "La_Hf, S = 1/2", "note": "a small coupling of Zr is rough; never the lowest charge", "HSE06": -8.69, "DD-PBE0": -8.58, "r²SCAN": -9.33, "PBEsol": -8.44}, {"member": "La_Zr, S = 1/2", "note": "a small coupling of Zr is rough; never the lowest charge", "HSE06": 22.9, "DD-PBE0": 22.9, "r²SCAN": 20.6, "PBEsol": 18.5}, {"member": "Sc_Hf, S = 1/2", "note": "a small coupling of Zr is rough; never the lowest charge", "HSE06": 6.65, "DD-PBE0": 7.13, "r²SCAN": 7.67, "PBEsol": 7.03}, {"member": "Ta_Hf, S = 1/2", "note": "a small coupling of Zr is rough; the PAW file's error in its metal's a is large", "HSE06": 2.88, "DD-PBE0": 2.95, "r²SCAN": 2.78, "PBEsol": 3.35}, {"member": "W_Hf, S = 1", "note": "a small coupling of Zr is rough; the PAW file's error in its metal's a is large", "HSE06": 5.42, "DD-PBE0": 5.5, "r²SCAN": 5.11, "PBEsol": 5.63}, {"member": "Y_Hf, S = 1/2", "note": "its own record has a further note; a small coupling of Zr is rough; never the lowest charge. The energy changes little in HSE06 as the spin is shared otherwise among its atoms, so a real centre may share it otherwise, or show an average.", "HSE06": 3.96, "DD-PBE0": 4.22, "r²SCAN": 4.59, "PBEsol": 4.03}, {"member": "Y_Zr, S = 1/2", "note": "a small coupling of Zr is rough; never the lowest charge", "HSE06": -20.6, "DD-PBE0": -19.9, "r²SCAN": -19.8, "PBEsol": -15.7}], "agreement": {"margin": 1.0, "all methods": {"on_each_member's_sign": {"agree": 12, "disagree": 0}, "on_each_pair's_order": {"agree": 56, "disagree": 0, "too_close_to_tell": 10}}, "DD-PBE0 against HSE06": {"on_each_member's_sign": {"agree": 12, "disagree": 0}, "on_each_pair's_order": {"agree": 65, "disagree": 0, "too_close_to_tell": 1}, "mean_difference": 0.273, "mean_absolute_difference_as_percent_of_the_mean_size": 3.3, "mean_absolute_difference_in_changes_between_members_as_percent_of_their_mean_size": 2.6}, "r²SCAN against HSE06": {"on_each_member's_sign": {"agree": 12, "disagree": 0}, "on_each_pair's_order": {"agree": 63, "disagree": 0, "too_close_to_tell": 3}, "mean_difference": -0.717, "mean_absolute_difference_as_percent_of_the_mean_size": 13.5, "mean_absolute_difference_in_changes_between_members_as_percent_of_their_mean_size": 13.6}, "PBEsol against HSE06": {"on_each_member's_sign": {"agree": 12, "disagree": 0}, "on_each_pair's_order": {"agree": 57, "disagree": 0, "too_close_to_tell": 9}, "mean_difference": 0.958, "mean_absolute_difference_as_percent_of_the_mean_size": 21.6, "mean_absolute_difference_in_changes_between_members_as_percent_of_their_mean_size": 24.2}}}, {"quantity": "the principal hyperfine coupling of ¹⁷O, for the shell and along the axis where it's largest in HSE06, in MHz", "methods_and_checks": ["These are calculated by DFT in VASP, in HSE06, a dielectric-dependent PBE0, r²SCAN and PBEsol, all at HSE06's static structure, with no spin–orbit coupling. Even in the hybrids, a small isotropic part can be off by tens of per cent or more for that reason, as each record's tests on radicals show. Each cell has one k-point. For the same spin density a coupling goes as 1/S. Against measured couplings, HSE06's median error in size was 7% for nuclei other than transition-metal guests' own, which passed our check, and 39% for those, which missed it: d³ and d⁵ ions were too small, and the d⁷ and d⁸ ions of Co, Ni and Cu too large."], "members": [{"member": "Al_Hf, S = 1/2", "note": "a small coupling of Zr is rough; never the lowest charge", "HSE06": -283.0, "DD-PBE0": -273.0, "r²SCAN": -310.0, "PBEsol": -212.0}, {"member": "Al_Zr, S = 1/2", "note": "a small coupling of Zr is rough; never the lowest charge", "HSE06": -306.0, "DD-PBE0": -297.0, "r²SCAN": -338.0, "PBEsol": -226.0}, {"member": "F_O, S = 1/2", "note": "on site 2 of O's 4 kinds (2 Hf and 1 Zr at a mean 2.11 Å in the crystal); a small coupling of Zr is rough; the PAW file's error in its metal's a is large", "HSE06": -29.0, "DD-PBE0": -28.8, "r²SCAN": -29.9, "PBEsol": -23.1}, {"member": "Ga_Hf, S = 1/2", "note": "a small coupling of Zr is rough; never the lowest charge", "HSE06": -298.0, "DD-PBE0": -287.0, "r²SCAN": -319.0, "PBEsol": -206.0}, {"member": "H_i, S = 1/2", "note": "a small coupling of Zr is rough; the PAW file's error in its metal's a is large; never the lowest charge", "HSE06": -95.4, "DD-PBE0": -95.1, "r²SCAN": -99.4, "PBEsol": -85.7}, {"member": "La_Hf, S = 1/2", "note": "a small coupling of Zr is rough; never the lowest charge", "HSE06": -238.0, "DD-PBE0": -230.0, "r²SCAN": -251.0, "PBEsol": -185.0}, {"member": "La_Zr, S = 1/2", "note": "a small coupling of Zr is rough; never the lowest charge", "HSE06": -240.0, "DD-PBE0": -231.0, "r²SCAN": -253.0, "PBEsol": -185.0}, {"member": "Sc_Hf, S = 1/2", "note": "a small coupling of Zr is rough; never the lowest charge", "HSE06": -294.0, "DD-PBE0": -285.0, "r²SCAN": -315.0, "PBEsol": -196.0}, {"member": "Ta_Hf, S = 1/2", "note": "a small coupling of Zr is rough; the PAW file's error in its metal's a is large", "HSE06": 8.3, "DD-PBE0": 7.99, "r²SCAN": 3.84, "PBEsol": 7.24}, {"member": "W_Hf, S = 1", "note": "a small coupling of Zr is rough; the PAW file's error in its metal's a is large", "HSE06": 6.77, "DD-PBE0": 6.61, "r²SCAN": 1.92, "PBEsol": 6.99}, {"member": "Y_Hf, S = 1/2", "note": "its own record has a further note; a small coupling of Zr is rough; never the lowest charge. The energy changes little in HSE06 as the spin is shared otherwise among its atoms, so a real centre may share it otherwise, or show an average.", "HSE06": -291.0, "DD-PBE0": -281.0, "r²SCAN": -308.0, "PBEsol": -189.0}, {"member": "Y_Zr, S = 1/2", "note": "a small coupling of Zr is rough; never the lowest charge", "HSE06": -280.0, "DD-PBE0": -269.0, "r²SCAN": -294.0, "PBEsol": -187.0}], "agreement": {"margin": 1.0, "all methods": {"on_each_member's_sign": {"agree": 12, "disagree": 0}, "on_each_pair's_order": {"agree": 61, "disagree": 3, "too_close_to_tell": 2}}, "DD-PBE0 against HSE06": {"on_each_member's_sign": {"agree": 12, "disagree": 0}, "on_each_pair's_order": {"agree": 65, "disagree": 0, "too_close_to_tell": 1}, "mean_difference": 6.42, "mean_absolute_difference_as_percent_of_the_mean_size": 3.3, "mean_absolute_difference_in_changes_between_members_as_percent_of_their_mean_size": 3.7}, "r²SCAN against HSE06": {"on_each_member's_sign": {"agree": 12, "disagree": 0}, "on_each_pair's_order": {"agree": 65, "disagree": 1}, "mean_difference": -14.4, "mean_absolute_difference_as_percent_of_the_mean_size": 7.3, "mean_absolute_difference_in_changes_between_members_as_percent_of_their_mean_size": 8.2}, "PBEsol against HSE06": {"on_each_member's_sign": {"agree": 12, "disagree": 0}, "on_each_pair's_order": {"agree": 61, "disagree": 3, "too_close_to_tell": 2}, "mean_difference": 54.9, "mean_absolute_difference_as_percent_of_the_mean_size": 27.9, "mean_absolute_difference_in_changes_between_members_as_percent_of_their_mean_size": 34.0}}}, {"quantity": "the principal hyperfine coupling of ⁹¹Zr, for the shell and along the axis where it's largest in HSE06, in MHz", "methods_and_checks": ["These are calculated by DFT in VASP, in HSE06, a dielectric-dependent PBE0, r²SCAN and PBEsol, all at HSE06's static structure, with no spin–orbit coupling. Even in the hybrids, a small isotropic part can be off by tens of per cent or more for that reason, as each record's tests on radicals show. Each cell has one k-point. For the same spin density a coupling goes as 1/S. Against measured couplings, HSE06's median error in size was 7% for nuclei other than transition-metal guests' own, which passed our check, and 39% for those, which missed it: d³ and d⁵ ions were too small, and the d⁷ and d⁸ ions of Co, Ni and Cu too large."], "members": [{"member": "Al_Hf, S = 1/2", "note": "a small coupling of Zr is rough; never the lowest charge", "HSE06": 5.78, "DD-PBE0": 4.74, "r²SCAN": 4.66, "PBEsol": 3.99}, {"member": "Al_Zr, S = 1/2", "note": "a small coupling of Zr is rough; never the lowest charge", "HSE06": 7.3, "DD-PBE0": 7.04, "r²SCAN": 7.44, "PBEsol": 7.02}, {"member": "F_O, S = 1/2", "note": "on site 2 of O's 4 kinds (2 Hf and 1 Zr at a mean 2.11 Å in the crystal); a small coupling of Zr is rough; the PAW file's error in its metal's a is large", "HSE06": 85.8, "DD-PBE0": 91.1, "r²SCAN": 67.2, "PBEsol": 53.1}, {"member": "Ga_Hf, S = 1/2", "note": "a small coupling of Zr is rough; never the lowest charge", "HSE06": 7.18, "DD-PBE0": 6.21, "r²SCAN": 5.94, "PBEsol": 4.76}, {"member": "H_i, S = 1/2", "note": "a small coupling of Zr is rough; the PAW file's error in its metal's a is large; never the lowest charge", "HSE06": 64.6, "DD-PBE0": 64.0, "r²SCAN": 49.1, "PBEsol": 43.0}, {"member": "La_Hf, S = 1/2", "note": "a small coupling of Zr is rough; never the lowest charge", "HSE06": -30.2, "DD-PBE0": -30.1, "r²SCAN": -29.1, "PBEsol": -28.2}, {"member": "La_Zr, S = 1/2", "note": "a small coupling of Zr is rough; never the lowest charge", "HSE06": 15.9, "DD-PBE0": 15.3, "r²SCAN": 13.5, "PBEsol": 11.7}, {"member": "Sc_Hf, S = 1/2", "note": "a small coupling of Zr is rough; never the lowest charge", "HSE06": 10.1, "DD-PBE0": 8.96, "r²SCAN": 8.56, "PBEsol": 7.32}, {"member": "Ta_Hf, S = 1/2", "note": "a small coupling of Zr is rough; the PAW file's error in its metal's a is large", "HSE06": -9.78, "DD-PBE0": -9.28, "r²SCAN": -7.77, "PBEsol": -8.43}, {"member": "W_Hf, S = 1", "note": "a small coupling of Zr is rough; the PAW file's error in its metal's a is large", "HSE06": -8.04, "DD-PBE0": -8.12, "r²SCAN": -7.27, "PBEsol": -9.39}, {"member": "Y_Hf, S = 1/2", "note": "its own record has a further note; a small coupling of Zr is rough; never the lowest charge. The energy changes little in HSE06 as the spin is shared otherwise among its atoms, so a real centre may share it otherwise, or show an average.", "HSE06": 10.5, "DD-PBE0": 10.3, "r²SCAN": 9.01, "PBEsol": 7.42}, {"member": "Y_Zr, S = 1/2", "note": "a small coupling of Zr is rough; never the lowest charge", "HSE06": 2.56, "DD-PBE0": 2.47, "r²SCAN": 2.4, "PBEsol": 2.42}], "agreement": {"margin": 1.0, "all methods": {"on_each_member's_sign": {"agree": 12, "disagree": 0}, "on_each_pair's_order": {"agree": 60, "disagree": 0, "too_close_to_tell": 6}}, "DD-PBE0 against HSE06": {"on_each_member's_sign": {"agree": 12, "disagree": 0}, "on_each_pair's_order": {"agree": 64, "disagree": 0, "too_close_to_tell": 2}, "mean_difference": 0.0767, "mean_absolute_difference_as_percent_of_the_mean_size": 4.2, "mean_absolute_difference_in_changes_between_members_as_percent_of_their_mean_size": 4.5}, "r²SCAN against HSE06": {"on_each_member's_sign": {"agree": 12, "disagree": 0}, "on_each_pair's_order": {"agree": 63, "disagree": 0, "too_close_to_tell": 3}, "mean_difference": -3.17, "mean_absolute_difference_as_percent_of_the_mean_size": 17.9, "mean_absolute_difference_in_changes_between_members_as_percent_of_their_mean_size": 19.0}, "PBEsol against HSE06": {"on_each_member's_sign": {"agree": 12, "disagree": 0}, "on_each_pair's_order": {"agree": 60, "disagree": 0, "too_close_to_tell": 6}, "mean_difference": -5.58, "mean_absolute_difference_as_percent_of_the_mean_size": 28.6, "mean_absolute_difference_in_changes_between_members_as_percent_of_their_mean_size": 29.3}}}]}